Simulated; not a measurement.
{"material": "R3m GeTe(11-20) on Pm-3m Ca₃BiN(110)", "family": "junctions of semiconductors and insulators", "design": {"substrate": "Ca3BiN", "film": "GeTe", "fit": 1}, "method": "One abrupt interface between two stoichiometric slabs in vacuum, at 0 K, with the film strained to the substrate. Indices are on the axes of each space group's standard setting. Each crystal was relaxed beforehand in r²SCAN+rVV10 in VASP. The learned potential PET-MAD ranked its faces and endings, and with D3 chose the arrangement, and but for magnetic metals and some other magnets set the film's thinning and inner displacements and each slab's far face, which DFT holds as they are. r²SCAN+rVV10 in our DFT code (PAW, 480 eV, dipole correction) relaxed up to 6 Å on each side of the interface, and the same atoms of each slab alone, for up to three pairs of endings. The values are those of the pair with the highest work of separation less the cost of its two cuts, which is the potential's. Band edges are those of the unstrained bulk crystals in HSE06, plus any spin–orbit shift, lined up by the atoms' potentials in each slab's middle, and followed to the interface along any field there. The spin–orbit shifts of Ca₃BiN and GeTe are HSE06's own, on that build. They're how far the whole zone's edges move, against the mean potential, when the coupling is turned on.", "check_against_measurements": {"summary": "The valence offsets were compared with published measurements on 103 pairs, whatever face was measured, and the conduction offsets on 40, many of them derived from measured gaps. They were 0.91 and 0.93 eV off (root mean square). Half of the valence offsets were within 0.38 eV, but 19 missed by over 1 eV, and the worst by 3.9 eV. Sorted afterwards, those with a face that is said to be made neutral by a partly filled plane, or with a warning of a field, did no better than predicting no change, and those with a gap of over 6 eV were about 1.2 eV off. The work and the dipole are unchecked. About a fifth of the library was added after this comparison: most of its magnets, ordered alloys and semimetals, every crystal of over 24 atoms, and those with Pr, Nd or a noble gas.", "properties": {"valence offset": {"bar": "missed, with a mean error in a change of 0.92 eV, against a bar of 0.35 and 1.76 for predicting no change", "least_change_taken_as_resolved": "0.95 eV"}, "conduction offset": {"bar": "missed, with a mean error in a change of 0.70 eV, against a bar of 0.35 and 1.42 for predicting no change", "least_change_taken_as_resolved": "0.95 eV"}}}, "known_limit": "Our DFT code often warns that a k-mesh, which is shifted off Γ, lacks the crystal's symmetry. For 107 bulk crystals with that warning, the HSE06 gaps were within 0.1 eV of VASP's. Its effect on the slabs is untested.", "warnings": ["Nothing tests how far the two crystals would react in time, or whether this interface could be grown. Other faces, endings or oxygen contents can give very different values."], "caution": "Some of these results are doubtful; see the notes after them.", "substrate": {"formula": "Ca3BiN", "space_group": "Pm-3m", "lattice_lengths_A": [4.877, 4.877, 4.877], "face": "(110)", "cells_in_the_ending": 1, "outer_planes_before_relaxing": "Ca, CaBiN at 1.7 Å (the cut goes through a plane of Ca₂, and leaves it partly filled, with Ca)", "on_the_relaxed_bare_face": "each element's outermost atom lies at a depth of 0.0 Å for Ca, 1.3 Å for Bi and 1.4 Å for N", "hse06_gap_eV": 0.6, "r2scan_rvv10_gap_without_spin_orbit_coupling_eV": 0.7, "spin_orbit_coupling_included": true, "bare_ionisation_energy_eV": 1.72, "bare_electron_affinity_eV": 1.12}, "film": {"formula": "GeTe", "space_group": "R3m", "lattice_lengths_A": [4.177, 4.177, 10.751], "face": "(11-20)", "cells_in_the_ending": 1, "outer_planes_before_relaxing": "GeTe, GeTe at 2.1 Å", "on_the_relaxed_bare_face": "each element's outermost atom lies at a depth of 0.0 Å for Te and 0.2 Å for Ge", "note": "The lattice lengths are the unstrained crystal's, and the bare levels the strained film's.", "hse06_gap_eV": 0.6, "r2scan_rvv10_gap_without_spin_orbit_coupling_eV": 0.55, "spin_orbit_coupling_included": true, "bare_ionisation_energy_eV": 4.66, "bare_electron_affinity_eV": 4.05}, "fit": "4 cells of GeTe(11-20) on 3 of Ca₃BiN(110), with [1-10-1] along [1-11], in 100.9 Å² and 193 atoms; the film is strained by +1.1% and −3.8% in the plane and +1.0% along its normal", "values": {"valence_offset_eV": null, "conduction_offset_eV": null, "work_of_separation_J_per_m2": 0.73, "shortest_distance_across_A": 2.95, "interface_dipole_eV": null, "alignment": null}, "standard_errors": {}, "definitions": {"valence_offset_eV": "The film's valence edge less the substrate's.", "conduction_offset_eV": "The film's conduction edge less the substrate's.", "work_of_separation_J_per_m2": "The energy to part the interface into two relaxed slabs, with the film still strained.", "shortest_distance_across_A": "The shortest distance between an atom of the substrate and one of the film.", "interface_dipole_eV": "How far joining raises the film's levels against the substrate's, from where a common vacuum level puts them."}, "search": ["the learned potential PET-MAD, with D3's dispersion, relaxed 32 placings, and has a work of separation of 0.79 J/m² for this one", "Ca₃BiN ends, before relaxing and in one cell of its face, in Ca, CaBiN at 1.7 Å (the cut goes through a plane of Ca₂, and leaves it partly filled, with Ca)", "GeTe ends, before relaxing and in one cell of its face, in GeTe, GeTe at 2.1 Å"], "other_endings": [], "bonding": "shortest distance across 2.95 Å (Ge–Ca, the film's atom first); contacts within 1.17 times their covalent radii and 0.7 Å of both atoms' shortest: Ge–Ca 5.9 per nm² at 2.95–3.44 Å, Te–Ca 5.9 per nm² at 3.08–3.65 Å", "structure": {"cell_A": [[4.877, 6.897, 0.0], [-9.754, 6.897, 0.0], [0.0, 0.0, 60.48]], "symbols": "Ca Ca Bi N Ca Ca Ca Bi N Ca Ca Ca Bi N Ca Ca Ca Bi N Ca Ca Ca Bi N Ca Ca Ca Bi N Ca Ca Ca Bi N Ca Ca Ca Bi N Ca Ca Ca Bi N Ca Ca Ca Bi N Ca Ca Ca Bi N Ca Ca Ca Bi N Ca Ca Ca Bi N Ca Ca Ca Bi N Ca Ca Ca Bi N Ca Ca Ca Bi N Ca Ca Ca Bi N Ca Ca Ca Bi N Ca Ca Ca Bi N Ca Ca Ca Bi N Ca Ca Ca Bi N Ca Ge Te Ge Te Ge Te Ge Te Ge Te Ge Te Ge Te Ge Te Ge Te Ge Te Ge Te Ge Te Ge Te Ge Te Ge Te Ge Te Ge Te Ge Te Ge Te Ge Te Ge Te Ge Te Ge Te Ge Te Ge Te Ge Te Ge Te Ge Te Ge Te Ge Te Ge Te Ge Te Ge Te Ge Te Ge Te Ge Te Ge Te Ge Te Ge Te Ge Te Ge Te Ge Te Ge Te Ge Te", "substrate_atoms": 105, "positions_from_the_learned_potential_A": [[-7.32, 5.34, 6.83], [-4.88, 10.18, 8.15], [-4.88, 6.81, 8.18], [-2.44, 10.5, 8.19], [-2.44, 8.52, 9.71], [-2.44, 11.99, 10.02], [-4.88, 6.91, 11.61], [-4.88, 10.29, 11.62], [-2.44, 6.9, 11.62], [-2.44, 12.07, 13.31], [-2.44, 8.62, 13.31], [-4.88, 10.35, 15.04], [-4.88, 6.9, 15.04], [-2.44, 10.35, 15.04], [-2.44, 8.62, 16.76], [-7.32, 5.17, 16.76], [-4.88, 6.9, 18.49], [-4.88, 10.35, 18.49], [-2.44, 6.9, 18.49], [-2.44, 12.07, 20.21], [-2.44, 8.62, 20.21], [-4.88, 10.35, 21.93], [-4.88, 6.9, 21.93], [-2.44, 10.35, 21.93], [-2.44, 8.62, 23.66], [-2.44, 12.07, 23.66], [-4.88, 6.92, 25.37], [-4.88, 10.31, 25.33], [-2.44, 6.9, 25.29], [-2.46, 11.99, 26.99], [-2.46, 8.56, 27.26], [-4.83, 10.13, 29.16], [-4.85, 6.8, 28.66], [-2.42, 10.49, 28.76], [-7.28, 5.39, 30.21], [2.44, 5.34, 6.83], [0.0, 3.28, 8.15], [-4.88, 13.71, 8.18], [2.43, 3.6, 8.19], [-7.31, 8.52, 9.71], [2.44, 5.09, 10.02], [0.0, 0.01, 11.61], [-0.0, 3.4, 11.62], [-7.32, 6.9, 11.62], [2.44, 5.17, 13.31], [-7.32, 8.62, 13.31], [0.0, 3.45, 15.04], [0.0, 0.0, 15.04], [2.44, 3.45, 15.04], [-7.32, 8.62, 16.76], [2.44, 5.17, 16.76], [0.0, 0.0, 18.49], [-0.0, 3.45, 18.49], [-7.32, 6.9, 18.49], [2.44, 5.17, 20.21], [-7.32, 8.62, 20.21], [-0.0, 3.45, 21.93], [0.0, 0.0, 21.93], [2.44, 3.45, 21.93], [-7.32, 8.62, 23.66], [2.44, 5.17, 23.66], [0.0, 0.02, 25.4], [0.01, 3.4, 25.32], [-7.32, 6.9, 25.32], [2.45, 5.06, 27.01], [-7.3, 8.55, 27.32], [-0.05, 3.23, 29.04], [-4.89, 13.71, 28.77], [2.42, 3.57, 28.82], [2.36, 5.36, 30.21], [-2.44, 5.34, 6.83], [0.0, 10.18, 8.15], [-0.0, 6.81, 8.18], [-2.44, 3.6, 8.19], [2.44, 8.52, 9.71], [-2.44, 5.09, 10.02], [0.0, 6.91, 11.61], [-0.0, 10.29, 11.62], [2.44, 6.9, 11.62], [-2.44, 5.17, 13.31], [-2.44, 1.72, 13.31], [-4.88, 3.45, 15.04], [-0.0, 6.9, 15.04], [-2.44, 3.45, 15.04], [-2.44, 1.72, 16.76], [-2.44, 5.17, 16.76], [-0.0, 6.9, 18.49], [-4.88, 3.45, 18.49], [2.44, 6.9, 18.49], [-2.44, 5.17, 20.21], [-2.44, 1.72, 20.21], [-4.88, 3.45, 21.93], [0.0, 6.9, 21.93], [-2.44, 3.45, 21.93], [-2.44, 1.72, 23.66], [-2.44, 5.17, 23.66], [0.0, 6.91, 25.37], [-0.01, 10.3, 25.31], [2.44, 6.89, 25.31], [-2.43, 5.08, 26.94], [2.44, 8.53, 27.26], [0.01, 10.15, 28.92], [-0.02, 6.81, 28.64], [-2.46, 3.57, 28.7], [-2.41, 5.34, 30.15], [3.47, 5.74, 53.38], [-3.62, 10.75, 53.65], [-4.93, 9.17, 51.76], [2.44, 3.84, 51.55], [3.54, 5.86, 49.27], [-3.62, 10.79, 49.36], [-4.85, 9.35, 47.3], [2.45, 3.89, 47.31], [3.69, 5.9, 45.19], [-3.64, 10.78, 45.2], [-4.85, 9.35, 43.08], [2.45, 3.89, 43.09], [3.69, 5.9, 40.97], [-3.64, 10.78, 40.98], [-4.85, 9.35, 38.87], [2.45, 3.89, 38.87], [3.58, 5.84, 36.9], [-3.65, 10.75, 36.76], [-4.88, 9.18, 34.64], [2.5, 3.84, 34.64], [3.63, 5.74, 32.93], [-3.72, 10.63, 32.51], [-1.41, 9.19, 53.38], [1.25, 7.3, 53.65], [-0.05, 5.72, 51.76], [-2.43, 7.29, 51.55], [-1.34, 9.31, 49.27], [1.26, 7.34, 49.36], [0.03, 5.9, 47.3], [-2.42, 7.34, 47.31], [-1.19, 9.35, 45.19], [1.24, 7.34, 45.2], [0.03, 5.9, 43.08], [-2.42, 7.34, 43.09], [-1.19, 9.35, 40.97], [1.24, 7.34, 40.98], [0.03, 5.9, 38.87], [-2.42, 7.34, 38.87], [-1.31, 9.26, 36.92], [1.28, 7.35, 36.75], [0.05, 5.76, 34.5], [-2.38, 7.3, 34.5], [-1.38, 9.19, 32.56], [1.34, 7.33, 32.61], [1.03, 2.29, 53.38], [-6.06, 7.3, 53.65], [-7.37, 5.72, 51.76], [0.0, 0.4, 51.55], [1.1, 2.41, 49.27], [-6.06, 7.34, 49.36], [-7.29, 5.9, 47.3], [0.02, 0.44, 47.31], [1.25, 2.45, 45.19], [-6.08, 7.34, 45.2], [-7.29, 5.9, 43.08], [0.02, 0.44, 43.09], [1.25, 2.45, 40.97], [-6.08, 7.34, 40.98], [-7.29, 5.9, 38.87], [0.02, 0.44, 38.87], [1.12, 2.39, 36.93], [-6.07, 7.3, 36.73], [-7.28, 5.75, 34.58], [0.1, 0.44, 34.64], [1.23, 2.27, 32.66], [-6.05, 7.24, 32.61], [-3.84, 5.74, 53.38], [-1.18, 3.86, 53.65], [-2.49, 2.27, 51.76], [-4.87, 3.84, 51.55], [-3.78, 5.86, 49.27], [-1.18, 3.89, 49.36], [-2.41, 2.45, 47.3], [-4.86, 3.89, 47.31], [-3.63, 5.9, 45.19], [-1.2, 3.89, 45.2], [-2.41, 2.45, 43.08], [-4.86, 3.89, 43.09], [-3.63, 5.9, 40.97], [-1.2, 3.89, 40.98], [-2.41, 2.45, 38.87], [-4.86, 3.89, 38.87], [-3.71, 5.83, 36.87], [-1.17, 3.89, 36.79], [-2.42, 2.27, 34.49], [-4.85, 3.79, 34.51], [-3.88, 5.72, 32.8], [-0.99, 3.82, 32.51]], "relaxed_positions_A": [[-7.32, 5.34, 6.83], [-4.88, 10.18, 8.15], [-4.88, 6.81, 8.18], [-2.44, 10.5, 8.19], [-2.44, 8.52, 9.71], [-2.44, 11.99, 10.02], [-4.88, 6.91, 11.61], [-4.88, 10.29, 11.62], [-2.44, 6.9, 11.62], [-2.44, 12.07, 13.31], [-2.44, 8.62, 13.31], [-4.88, 10.35, 15.04], [-4.88, 6.9, 15.04], [-2.44, 10.35, 15.04], [-2.44, 8.62, 16.76], [-7.32, 5.17, 16.76], [-4.88, 6.9, 18.49], [-4.88, 10.35, 18.49], [-2.44, 6.9, 18.49], [-2.44, 12.07, 20.21], [-2.44, 8.62, 20.21], [-4.88, 10.35, 21.93], [-4.88, 6.9, 21.93], [-2.44, 10.35, 21.93], [-2.44, 8.62, 23.66], [-2.44, 12.07, 23.66], [-4.88, 6.92, 25.38], [-4.88, 10.32, 25.36], [-2.44, 6.9, 25.32], [-2.45, 12.0, 27.02], [-2.42, 8.58, 27.28], [-4.83, 10.14, 29.19], [-4.84, 6.79, 28.68], [-2.42, 10.49, 28.77], [-7.31, 5.42, 30.26], [2.44, 5.34, 6.83], [0.0, 3.28, 8.15], [-4.88, 13.71, 8.18], [2.43, 3.6, 8.19], [-7.31, 8.52, 9.71], [2.44, 5.09, 10.02], [0.0, 0.01, 11.61], [-0.0, 3.4, 11.62], [-7.32, 6.9, 11.62], [2.44, 5.17, 13.31], [-7.32, 8.62, 13.31], [0.0, 3.45, 15.04], [0.0, 0.0, 15.04], [2.44, 3.45, 15.04], [-7.32, 8.62, 16.76], [2.44, 5.17, 16.76], [0.0, 0.0, 18.49], [0.0, 3.45, 18.49], [-7.32, 6.9, 18.49], [2.44, 5.17, 20.21], [-7.32, 8.62, 20.21], [0.0, 3.45, 21.93], [0.0, 0.0, 21.93], [2.44, 3.45, 21.93], [-7.32, 8.62, 23.66], [2.44, 5.17, 23.66], [0.0, 0.02, 25.4], [0.01, 3.42, 25.35], [-7.32, 6.9, 25.35], [2.45, 5.09, 27.03], [-7.31, 8.57, 27.32], [-0.05, 3.23, 29.09], [-4.91, 13.71, 28.76], [2.42, 3.58, 28.83], [2.35, 5.38, 30.25], [-2.44, 5.34, 6.83], [0.0, 10.18, 8.15], [-0.0, 6.81, 8.18], [-2.44, 3.6, 8.19], [2.44, 8.52, 9.71], [-2.44, 5.09, 10.02], [0.0, 6.91, 11.61], [-0.0, 10.29, 11.62], [2.44, 6.9, 11.62], [-2.44, 5.17, 13.31], [-2.44, 1.72, 13.31], [-4.88, 3.45, 15.04], [0.0, 6.9, 15.04], [-2.44, 3.45, 15.04], [-2.44, 1.72, 16.76], [-2.44, 5.17, 16.76], [0.0, 6.9, 18.49], [-4.88, 3.45, 18.49], [2.44, 6.9, 18.49], [-2.44, 5.17, 20.21], [-2.44, 1.72, 20.21], [-4.88, 3.45, 21.93], [0.0, 6.9, 21.93], [-2.44, 3.45, 21.93], [-2.44, 1.72, 23.66], [-2.44, 5.17, 23.66], [0.01, 6.92, 25.37], [0.0, 10.33, 25.34], [2.44, 6.89, 25.34], [-2.42, 5.11, 26.99], [2.43, 8.58, 27.27], [0.03, 10.23, 29.05], [0.01, 6.82, 28.64], [-2.43, 3.62, 28.74], [-2.33, 5.43, 30.23], [3.53, 5.69, 53.36], [-3.56, 10.71, 53.62], [-4.87, 9.12, 51.74], [2.5, 3.8, 51.53], [3.6, 5.82, 49.25], [-3.56, 10.74, 49.34], [-4.79, 9.3, 47.28], [2.51, 3.84, 47.28], [3.74, 5.85, 45.17], [-3.58, 10.74, 45.17], [-4.79, 9.3, 43.06], [2.51, 3.84, 43.06], [3.74, 5.85, 40.95], [-3.58, 10.74, 40.95], [-4.79, 9.3, 38.84], [2.51, 3.84, 38.85], [3.6, 5.8, 36.88], [-3.62, 10.7, 36.73], [-4.77, 9.08, 34.6], [2.51, 3.8, 34.62], [3.58, 5.79, 32.94], [-3.76, 10.61, 32.45], [-1.35, 9.14, 53.36], [1.31, 7.26, 53.62], [0.01, 5.68, 51.74], [-2.38, 7.25, 51.53], [-1.28, 9.27, 49.25], [1.32, 7.29, 49.34], [0.09, 5.85, 47.28], [-2.36, 7.29, 47.28], [-1.13, 9.3, 45.17], [1.29, 7.29, 45.17], [0.09, 5.85, 43.06], [-2.36, 7.29, 43.06], [-1.13, 9.3, 40.95], [1.29, 7.29, 40.95], [0.09, 5.85, 38.84], [-2.36, 7.29, 38.85], [-1.38, 9.06, 36.68], [1.34, 7.32, 36.74], [0.01, 5.79, 34.56], [-2.39, 7.27, 34.64], [-1.25, 9.7, 32.07], [1.3, 7.32, 32.62], [1.09, 2.25, 53.36], [-6.0, 7.26, 53.62], [-7.31, 5.68, 51.74], [0.06, 0.35, 51.53], [1.16, 2.37, 49.25], [-6.0, 7.29, 49.34], [-7.23, 5.85, 47.28], [0.07, 0.39, 47.28], [1.31, 2.4, 45.17], [-6.02, 7.29, 45.17], [-7.23, 5.85, 43.06], [0.07, 0.39, 43.06], [1.31, 2.4, 40.95], [-6.02, 7.29, 40.95], [-7.23, 5.85, 38.84], [0.07, 0.39, 38.85], [1.17, 2.39, 36.89], [-6.03, 7.26, 36.72], [-7.27, 5.77, 34.62], [0.1, 0.43, 34.65], [1.15, 2.25, 32.66], [-6.07, 7.17, 32.58], [-3.79, 5.69, 53.36], [-1.13, 3.81, 53.62], [-2.43, 2.23, 51.74], [-4.81, 3.8, 51.53], [-3.72, 5.82, 49.25], [-1.12, 3.85, 49.34], [-2.35, 2.4, 47.28], [-4.8, 3.84, 47.28], [-3.57, 5.85, 45.17], [-1.14, 3.84, 45.17], [-2.35, 2.4, 43.06], [-4.8, 3.84, 43.06], [-3.57, 5.85, 40.95], [-1.14, 3.84, 40.95], [-2.35, 2.4, 38.84], [-4.8, 3.84, 38.85], [-3.59, 5.83, 36.69], [-1.14, 3.86, 36.76], [-2.49, 2.28, 34.52], [-4.89, 3.75, 34.47], [-4.62, 5.02, 32.05], [-1.03, 3.82, 32.55]], "largest_force_eV_per_A": 0.04}, "notes_on_the_results": {"warnings": ["Ca₃BiN's bare levels, and so the dipole, are those of its partly filled plane, and may be far from a real surface's. So may the line-up, where the crystals hardly bond.", "The joined cell has next to no gap in r²SCAN, so the offsets depend on how the states there are filled.", "The joined cell has rearranged, moving an atom of Ge in GeTe by 1.4 Å, and another search could end elsewhere.", "The crystals have begun to react or mix, and the values include that. These atoms have lost at least half of their shortest bonds to their own crystal, and are bonded to the other: 1 Ge of GeTe (from Te to Ca).", "The comparison with measurements had no search of the whole zone, and took every spin–orbit shift from r²SCAN, so it doesn't test how the edges of Ca₃BiN and GeTe are found here."], "why_null": "Values of valence_offset_eV, conduction_offset_eV, interface_dipole_eV and alignment that aren't known to be sound are left out."}, "run_times": ["structure search with the learned potential PET-MAD and D3 (193 atoms): 293 s on 16 vCPUs (Intel Xeon).", "r²SCAN+rVV10 potentials and edges of a bulk crystal in our DFT code, 2 runs (2 to 5 atoms): 5 to 11 s each on 16 vCPUs (AMD EPYC).", "HSE06 band edges of a bulk crystal in our DFT code, 2 runs (2 to 5 atoms): 7 to 11 s each on 16 vCPUs (AMD EPYC).", "r²SCAN+rVV10 relaxation of a slab in our DFT code, 3 runs (88 to 193 atoms): 85 to 1,837 s each on 16 vCPUs (AMD EPYC, Intel Xeon).", "r²SCAN+rVV10 single point of a slab in our DFT code (193 atoms): 317 s on 60 vCPUs (AMD EPYC).", "r²SCAN+rVV10 single point of a slab in our DFT code, 2 runs (88 to 105 atoms): 56 to 123 s each on 16 vCPUs (AMD EPYC, Intel Xeon).", "HSE06 band edges of Ca₃BiN, at listed points and over the zone, in our DFT code (5 atoms): 8 s on 16 vCPUs (AMD EPYC).", "HSE06 band edges of Ca₃BiN over the zone, without and with spin–orbit coupling, each started from r²SCAN, in our DFT code (5 atoms): 58 s on 16 vCPUs (Intel Xeon).", "HSE06 band edges of GeTe, at listed points and over the zone, in our DFT code (2 atoms): 11 s on 16 vCPUs (AMD EPYC).", "HSE06 band edges of GeTe over the zone, without and with spin–orbit coupling, each started from r²SCAN, in our DFT code (2 atoms): 110 s on 16 vCPUs (Intel Xeon)."]}